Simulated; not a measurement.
{"material": "Pnma TiB(001) on I4/mcm RbN₃(001)", "family": "metals on semiconductors and insulators", "design": {"substrate": "RbN3", "film": "TiB", "fit": 1}, "method": "One abrupt interface between two stoichiometric slabs in vacuum, at 0 K, with the film strained to the substrate. Indices are on the axes of each space group's standard setting. Each crystal was relaxed beforehand in r²SCAN+rVV10 in VASP. The learned potential PET-MAD ranked its faces and endings, and with D3 chose the arrangement, and but for magnetic metals and some other magnets set the film's thinning and inner displacements and each slab's far face, which DFT holds as they are. r²SCAN+rVV10 in our DFT code (PAW, 480 eV, dipole correction) relaxed up to 6 Å on each side of the interface, and the same atoms of each slab alone, for up to three pairs of endings. The values are those of the pair with the highest work of separation less the cost of its two cuts, which is the potential's less what the bare slabs gain in DFT. Band edges are those of the unstrained bulk crystals in HSE06, plus any spin–orbit shift from r²SCAN in VASP, lined up by the atoms' potentials in each slab's middle, and followed to the interface along any field there.", "check_against_measurements": {"summary": "The barriers were compared with published measurements on 249 pairs, whatever face was measured and with a pair's two barriers related by its measured gap, and were 0.45 eV off for electrons and 0.53 for holes (root mean square), with the largest misses on wide gaps. Their differences between two substrates under one metal beat predicting none, though for electrons only narrowly without the gaps of over 5 eV, but those between two metals on one substrate didn't: they were 0.44 eV off against 0.38, though 70% of those measured at 0.2 eV or more had the right sign. The works were compared with those of 62 pairs, mostly from liquid drops on ceramics or glass and then raised by 28% (the median by which the solid metals' calculated surface energies exceed their liquids' measured surface tensions), and were 0.76 J/m² too high on average, most of all on nitrides, SiC and diamond, and their differences were worse than predicting none (1.04 against 0.54 J/m²). The dipole is unchecked. Where two metals' barriers were calculated to differ by 0.65 eV or more, the measured difference was typically a third of that, so a ranking of metals is the calculation's, and may not hold in real contacts. The 25 electron barriers that were calculated at 0.6 eV or less, with 1.5 eV or more for holes, were 0.5 eV too low on average. About a fifth of the library was added after this comparison: most of its magnets, ordered alloys and semimetals, every crystal of over 24 atoms, and those with Pr, Nd or a noble gas. Eleven electron barriers with those metals, seven of them Cr's, were then 0.77 eV off, or 0.43 without Cr on BN, which was 2.2 eV too low. Three more were stopped unfinished.", "properties": {"electron barrier": {"bar": "missed, with an error in a change of substrate of 0.63 eV, against a bar of 0.40 and 1.31 for predicting no change", "least_change_taken_as_resolved": "0.65 eV"}, "hole barrier": {"bar": "missed, with an error in a change of substrate of 0.80 eV, against a bar of 0.40 and 1.71 for predicting no change", "least_change_taken_as_resolved": "0.8 eV"}}, "failed": {"a barrier's change between two metals on one substrate": "an error of 0.44 eV, against a bar of 0.40 and 0.38 for predicting no change", "work of separation": "an error in a change of 1.04 J/m², against a bar of 0.45 and 0.54 for predicting no change"}}, "known_limit": "Against measurements of liquid metals on crystals with a gap, this method's works of separation did worse than predicting no change. They are those of ideal, clean faces, and can be many times the measured ones, above all on diamond, SiC and nitrides.", "warnings": ["Nothing tests how far the two crystals would react in time, or whether this interface could be grown. Other faces, endings or oxygen contents can give very different values."], "caution": "Some of these results are doubtful; see the notes after them.", "substrate": {"formula": "RbN3", "space_group": "I4/mcm", "lattice_lengths_A": [6.255, 6.255, 7.357], "face": "(001)", "cells_in_the_ending": 1, "outer_planes_before_relaxing": "N₃, Rb₂ at 1.8 Å (the cut goes through a plane of N₆, and leaves it partly filled, with N₃)", "on_the_relaxed_bare_face": "each element's outermost atom lies at a depth of 0.0 Å for N and 1.1 Å for Rb", "hse06_gap_eV": 5.56, "r2scan_rvv10_gap_without_spin_orbit_coupling_eV": 4.67, "spin_orbit_coupling_included": true, "bare_ionisation_energy_eV": 6.87, "bare_electron_affinity_eV": 1.31}, "film": {"formula": "TiB", "space_group": "Pnma", "lattice_lengths_A": [6.101, 3.047, 4.554], "face": "(001)", "cells_in_the_ending": 1, "outer_planes_before_relaxing": "TiB, TiB at 1.3 Å, TiB at 2.3 Å", "on_the_relaxed_bare_face": "each element's outermost atom lies at a depth of 0.0 Å for Ti and 0.2 Å for B", "note": "The lattice lengths are the unstrained crystal's, and the bare levels the strained film's.", "bare_work_function_eV": 3.66}, "fit": "2 cells of TiB(001) on 1 of RbN₃(001), with [100] along [010], in 39.1 Å² and 88 atoms; the film is strained by +2.6% and +2.5% in the plane and −0.9% along its normal", "values": {"electron_barrier_eV": 2.3, "hole_barrier_eV": 3.26, "work_of_separation_J_per_m2": 2.94, "shortest_distance_across_A": 1.4, "interface_dipole_eV": 0.05}, "standard_errors": {"work_of_separation_J_per_m2": 0.02, "electron_barrier_eV": 0.4, "hole_barrier_eV": 0.4, "interface_dipole_eV": 0.28, "shortest_distance_across_A": 0.25}, "definitions": {"electron_barrier_eV": "The substrate's conduction edge less the Fermi level.", "hole_barrier_eV": "The Fermi level less the substrate's valence edge.", "work_of_separation_J_per_m2": "The energy to part the interface into two relaxed slabs, with the film still strained.", "shortest_distance_across_A": "The shortest distance between an atom of the substrate and one of the film.", "interface_dipole_eV": "How far joining raises the film's levels against the substrate's, from where a common vacuum level puts them.", "standard_errors": "Rough allowances for tied endings, a field in a slab, charge in r²SCAN's bands or a semimetal's gap on the k-mesh. They aren't statistical, and leave out the method's own error."}, "search": ["the learned potential PET-MAD, with D3's dispersion, relaxed 48 placings of 6 pairs of endings, and has a work of separation of 3.02 J/m² for this one", "RbN₃ ends, before relaxing and in one cell of its face, in N₃, Rb₂ at 1.8 Å (the cut goes through a plane of N₆, and leaves it partly filled, with N₃)", "TiB ends, before relaxing and in one cell of its face, in TiB, TiB at 1.3 Å, TiB at 2.3 Å"], "other_endings": ["in the same DFT with TiB ending in TiB, TiB at 1.1 Å, TiB at 2.3 Å, which ranks 0.00 J/m² behind: electron barrier 3.09 eV, hole barrier 2.47 eV, dipole −0.50 eV and work of separation 2.99 J/m², with a bare work function of 3.90 eV for TiB and Ti–N nearest across (its joined cell's furthest atom, of N, moved 1.99 Å; less sure, for states deep in a bare slab's gap, a rearranged joined cell, a rearranged bare slab and the start of a reaction or of mixing)", "another pair of endings ties with the first, in this ranking or in the potential's alone, so its values could have come first"], "bonding": "shortest distance across 1.40 Å (B–N, the film's atom first); contacts within 1.17 times their covalent radii and 0.7 Å of both atoms' shortest: B–N 5.1 per nm² at 1.40–1.54 Å, Ti–N 12.8 per nm² at 2.00–2.23 Å, B–Rb 2.6 per nm² at 3.37 Å", "structure": {"cell_A": [[6.255, 0.0, 0.0], [0.0, 6.255, 0.0], [0.0, 0.0, 44.8]], "symbols": "N N N Rb Rb N N N N N N Rb Rb N N N N N N Rb Rb N N N N N N Rb Rb N N N N N N Rb Rb N N N B Ti Ti B B Ti Ti B B Ti Ti B B Ti Ti B B Ti Ti B B Ti Ti B B Ti Ti B B Ti Ti B B Ti Ti B B Ti Ti B B Ti Ti B B Ti Ti B", "substrate_atoms": 40, "positions_from_the_learned_potential_A": [[3.14, 6.25, 6.55], [2.31, 0.82, 6.56], [3.98, 5.42, 6.56], [0.01, 6.25, 8.09], [3.13, 3.13, 8.08], [0.01, 3.13, 9.99], [3.13, 6.25, 9.92], [5.43, 3.96, 9.99], [0.84, 2.29, 9.98], [2.3, 5.42, 9.92], [3.96, 0.83, 9.92], [3.13, 3.13, 11.84], [0.0, 0.0, 11.84], [3.13, 0.0, 13.68], [0.0, 3.13, 13.68], [2.29, 0.84, 13.68], [3.96, 5.42, 13.68], [5.42, 2.29, 13.68], [0.84, 3.96, 13.68], [0.0, 0.0, 15.52], [3.13, 3.13, 15.52], [0.0, 3.13, 17.36], [3.13, 0.0, 17.36], [5.42, 3.96, 17.36], [0.84, 2.29, 17.36], [2.29, 5.42, 17.36], [3.96, 0.84, 17.36], [3.12, 3.13, 19.19], [6.25, 0.0, 19.2], [3.12, 6.24, 21.12], [6.25, 3.12, 21.12], [2.29, 0.82, 21.1], [3.94, 5.4, 21.14], [5.42, 2.29, 21.14], [0.83, 3.95, 21.11], [6.22, 0.01, 22.88], [3.14, 3.1, 22.9], [2.31, 5.58, 24.74], [3.31, 5.59, 25.84], [0.88, 2.45, 24.9], [5.42, 4.03, 38.09], [3.87, 2.47, 38.25], [0.59, 2.47, 37.27], [2.45, 4.03, 37.04], [2.78, 2.47, 36.19], [4.62, 4.03, 36.01], [1.49, 4.03, 34.92], [5.94, 2.47, 34.79], [5.59, 4.03, 33.88], [3.74, 2.46, 33.79], [0.63, 2.46, 32.65], [2.46, 4.03, 32.56], [2.82, 2.47, 31.65], [4.65, 4.03, 31.56], [1.54, 4.02, 30.4], [5.95, 2.47, 30.3], [5.59, 4.03, 29.4], [3.79, 2.47, 29.3], [0.63, 2.47, 28.18], [2.45, 4.01, 28.09], [2.82, 2.47, 27.23], [4.62, 4.07, 26.85], [1.56, 4.11, 25.85], [6.02, 2.46, 25.75], [5.42, 0.9, 38.09], [3.87, 5.59, 38.25], [0.59, 5.59, 37.27], [2.45, 0.9, 37.04], [2.78, 5.59, 36.19], [4.62, 0.9, 36.01], [1.49, 0.9, 34.92], [5.94, 5.59, 34.79], [5.59, 0.9, 33.88], [3.74, 5.59, 33.79], [0.63, 5.59, 32.65], [2.46, 0.9, 32.56], [2.82, 5.59, 31.65], [4.65, 0.9, 31.56], [1.54, 0.91, 30.4], [5.94, 5.59, 30.32], [5.59, 0.91, 29.4], [3.79, 5.59, 29.31], [0.64, 5.59, 28.22], [2.46, 0.93, 28.08], [2.8, 5.59, 27.31], [4.61, 0.86, 26.85], [1.6, 0.81, 25.84], [6.16, 5.6, 26.19]], "relaxed_positions_A": [[3.14, 6.25, 6.55], [2.31, 0.82, 6.56], [3.98, 5.42, 6.56], [0.01, 6.25, 8.09], [3.13, 3.13, 8.08], [0.01, 3.13, 9.99], [3.13, 6.25, 9.92], [5.43, 3.96, 9.99], [0.84, 2.29, 9.98], [2.3, 5.42, 9.92], [3.96, 0.83, 9.92], [3.13, 3.13, 11.84], [0.0, 0.0, 11.84], [3.13, 0.0, 13.68], [0.0, 3.13, 13.68], [2.29, 0.84, 13.68], [3.96, 5.42, 13.68], [5.42, 2.29, 13.68], [0.84, 3.96, 13.68], [0.0, 0.0, 15.52], [3.13, 3.13, 15.52], [0.0, 3.13, 17.36], [3.13, 0.0, 17.36], [5.42, 3.96, 17.36], [0.84, 2.29, 17.36], [2.29, 5.42, 17.36], [3.96, 0.84, 17.36], [3.13, 3.12, 19.22], [6.26, -0.01, 19.21], [3.12, 6.24, 21.08], [6.27, 3.11, 21.09], [2.29, 0.82, 21.08], [3.95, 5.4, 21.08], [5.44, 2.28, 21.08], [0.85, 3.95, 21.1], [6.2, -0.01, 22.92], [3.21, 3.08, 22.95], [2.35, 5.59, 24.69], [3.27, 5.58, 25.83], [0.89, 2.46, 24.93], [5.41, 4.04, 38.07], [3.86, 2.48, 38.22], [0.58, 2.48, 37.25], [2.45, 4.04, 37.02], [2.77, 2.48, 36.16], [4.61, 4.04, 35.98], [1.48, 4.04, 34.9], [5.93, 2.48, 34.77], [5.58, 4.04, 33.86], [3.73, 2.48, 33.77], [0.62, 2.47, 32.63], [2.45, 4.04, 32.54], [2.81, 2.48, 31.62], [4.64, 4.04, 31.53], [1.52, 4.03, 30.37], [5.95, 2.48, 30.27], [5.58, 4.04, 29.37], [3.78, 2.48, 29.28], [0.62, 2.48, 28.14], [2.43, 4.01, 28.07], [2.85, 2.47, 27.22], [4.6, 4.09, 26.81], [1.54, 4.14, 25.81], [5.97, 2.47, 25.7], [5.41, 0.91, 38.07], [3.86, 5.6, 38.22], [0.58, 5.6, 37.25], [2.45, 0.91, 37.02], [2.77, 5.6, 36.16], [4.61, 0.91, 35.98], [1.48, 0.91, 34.9], [5.93, 5.6, 34.77], [5.58, 0.91, 33.86], [3.73, 5.6, 33.77], [0.62, 5.6, 32.63], [2.45, 0.91, 32.54], [2.81, 5.6, 31.62], [4.64, 0.91, 31.53], [1.52, 0.92, 30.37], [5.93, 5.6, 30.31], [5.58, 0.92, 29.37], [3.8, 5.6, 29.27], [0.65, 5.61, 28.21], [2.44, 0.94, 28.06], [2.78, 5.6, 27.29], [4.6, 0.87, 26.82], [1.6, 0.81, 25.81], [6.17, 5.62, 26.23]], "largest_force_eV_per_A": 0.043}, "notes_on_the_results": {"warnings": ["Alone, the slab of RbN₃ has states deep in its gap, as a face that isn't fully reconstructed does. Its bare levels, the dipole and the work may therefore be far from a real surface's, and so may the line-up where the crystals hardly bond.", "The joined cell has rearranged, moving an atom of N in RbN₃ by 3.6 Å, and another search could end elsewhere.", "The crystals have begun to react or mix, and the values include that. These atoms have lost at least half of their shortest bonds to their own crystal, and are bonded to the other: 1 N of RbN₃ (from N to B).", "Alone, the slab of RbN₃ has rearranged, moving an atom of N by 3.0 Å. Its bare levels are that slab's, and the work is measured against it."]}, "run_times": ["structure search with the learned potential PET-MAD and D3 (88 atoms): 551 s on 16 vCPUs (AMD EPYC).", "r²SCAN+rVV10 potentials and edges of a bulk crystal in our DFT code (8 atoms): 7 s on 16 vCPUs (AMD EPYC).", "HSE06 band edges of a bulk crystal in our DFT code (8 atoms): 7 s on 16 vCPUs (AMD EPYC).", "r²SCAN+rVV10 relaxation of a slab in our DFT code, 4 runs (48 to 88 atoms): 45 to 382 s each on 16 vCPUs (AMD EPYC, Intel Xeon).", "r²SCAN+rVV10 single point of a slab in our DFT code, 5 runs (40 to 88 atoms): 28 to 174 s each on 16 vCPUs (AMD EPYC, Intel Xeon).", "r²SCAN+rVV10 relaxation of a slab in our DFT code, 2 runs (40 atoms): 412 to 445 s each on 16 vCPUs (Intel Xeon)."]}